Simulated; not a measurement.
{"formula": "Fr2PdC2", "space_group": "P-3m1", "property": "electric field gradients and quadrupole couplings", "method": {"name": "r²SCAN", "program": "dft", "known_error": "In our tests on 74 crystals, 83 quadrupole couplings of various elements lay typically 10% from the measured ones, and within 25% four times in five, though small ones can be far off."}, "notes": ["The gradients are for atoms at rest. Vzz is the tensor's principal value of largest size.", "We haven't compared a gradient at Fr with measurement, so the known error doesn't cover it.", "The values leave out spin–orbit coupling.", "The remaining notes are on the crystal's structure and ground state.", "Nearly all the compounds of Fr from which the hull is built are copies of like elements' compounds, so a missing competing phase is likelier than usual.", "In an intermetallic compound, boride, carbide or silicide of a transition metal, the gap in r²SCAN can be too wide as well as too narrow."], "structure": {"cell": {"a": 5.806, "c": 5.283}, "sites": [["Fr", "2d", "1/3", "2/3", 0.2685], ["Pd", "1a", 0, 0, 0], ["C", "2c", 0, 0, 0.3805]], "relaxed_in": "r²SCAN", "starting_structure": "a guess, made by putting other elements into another crystal's structure, with its cell estimated from like compounds, by learned potentials and a fit to DFT's volumes"}, "values": {"sites": {"Fr": {"Vzz_1e21_V_per_m2": 26.5, "asymmetry": 0.0}, "Pd": {"Vzz_1e21_V_per_m2": null}, "C": {"Vzz_1e21_V_per_m2": -5.03, "asymmetry": 0.0, "Vzz_axis": "along c (towards a neighbouring C)"}}}, "ground_state": {"method": "r²SCAN", "program": "dft", "energy_above_hull_meV_per_atom": 45, "magnetic_order": "none"}, "notes_on_the_results": {"notes": ["In 10²¹ V/m², Vzz comes out as −33.0 (asymmetry 0.00) at Pd. That isn't given as a value, since it's what is left of large parts that cancel, on which our codes have disagreed.", "By Löwdin's projections, C's p orbital along the axis of Vzz holds 1.29 electrons, and the two across it 1.02 each on average. These counts move charge from anions to cations, so they compare only between sites with like neighbours, and to about 0.03 electron. In our tests such counts followed large changes of a gradient, but not always those of about 10%."]}, "run_times": {"this_property": ["r²SCAN single point with electric field gradients (5 atoms, 336 k-points): 17 s on 4 vCPUs (Intel Xeon).", "r²SCAN single point (5 atoms, 336 k-points): 20 s on 4 vCPUs (Intel Xeon).", "Together these used 2.5 vCPU-minutes."]}}